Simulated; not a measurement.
{"film": "amorphous Ga–Zn oxide (Ga:Zn = 5:1)", "defect": "a doubly ionised oxygen vacancy", "series": "Oxygen vacancies in whole cells of amorphous In–Ga–Zn oxides, from film to film", "method": "Plane-wave PAW DFT in our DFT code, at the one k-point (¼, ¼, ¼) and at the film's own fixed lattice. r²SCAN found the structures, with the middle of a smooth cutoff at 330 eV in the searches and then at 540 eV. HSE06, DD-PBE0 and HISS are single points at those structures, at 510 eV. DD-PBE0 has 1/ε∞ = 0.309 of exact exchange, by the film's calculated ε∞, and HISS is a double range-separated hybrid. An even number of electrons was relaxed without spin, and then tested for a lower magnetic state in r²SCAN, but not in the hybrids. \"HSE06, relaxed\" has each structure converged again in HSE06. The search alone was at the k-point (½, ½, ½). A site is named by the metals about its O in the perfect film. A vacancy's site is the O's place that is left over when all O are matched to those by the least movement. The vacancy was relaxed at every O, and again with each near O halfway into it. Further starts came from a learned potential, which relaxed nine hard shakes at every O, and annealed the 16 lowest sites for 16 ps at up to 900 K. The neutral vacancy was relaxed at every O and about the lowest ionised forms, with metals drawn together, but had no anneal of its own, which may raise the level. A neutral form counts only if it keeps its electrons, though one that gives them to the conduction band may lie lower. A minimum or a hop wasn't kept if its atoms that move over 0.5 Å (16 or more, for a neutral form) form a chain across the cell, and so join their own images. A glass can relax for good when it's disturbed. So at low or limiting minima the defect was undone and the film relaxed, and any gain of over 0.05 eV was added back there, and at each minimum that is nearer to that film than to the first. That test can miss a gain, so a low site may still owe some of its depth to one. It can also find a gain that a form hadn't taken, which puts that form too high. A vacancy's O was put back in its own place and in other holes, 24 of them for the lowest sites. Hops between those minima were then tried in rounds, the likeliest to carry the flow first, by nudged elastic bands, and each saddle was converged and relaxed down both sides. It gets the lesser of their gains, and lies no lower than either. A converged elastic band also joins its own ends, at its top, and a low one that failed to was run longer, with twice the images. A band can step over a narrow saddle or a gain, or pass through a minimum or a hop that spans the cell, and so may join its ends too low. A minimum's chain across the cell was counted from the first film. But once the search had ended, up to two refused minima of charge +2 were tested further, if they lay over 0.05 eV under the lowest and had no chain as counted from a film that had relaxed for good. Each was kept if it stayed that low after more tests for a gain, and also after allowing for its change against plain vacancies in a cell four times as large. A gain that those tests found was also added back at any kept minimum that is nearer to its film than to every earlier one. The long-range barrier is the top of the lowest way that was found from a site to its own periodic image, over the cell's lowest site, without the zero-point energy. The diffusivity D is that of one defect in equilibrium on the whole periodic network, as the mean of three axes. The search aims at the lowest way in any direction, so D is often that of one channel, which repeats from cell to cell. Rates are from harmonic transition-state theory with quantum modes and no thermal expansion, times Skodje and Truhlar's tunnelling factor for a parabolic barrier. A prefactor is one saddle's rate divided by exp(−barrier/kT), so it includes the zero-point energy, which the barrier leaves out. Every method's rate has r²SCAN's prefactor, in which any other mode within 15 cm⁻¹ of zero counts as 15. The modes are the whole cell's, at the search's settings. A site's share of the time includes its vibrations' free energy, and a rate from the lowest site counts only for that site's share. Only the sites and saddles that matter most were converged at 540 eV, and have their own hybrids and modes. The rest keep the search's energies, moved as those moved on average, though a hybrid can reorder them by a few tenths of an eV. A linear fit of ours, of the hybrids' energies to interatomic distances, then picked any further minima of charge +2 that a hybrid might put under the lowest, and up to three of those were converged too. One was passed over if it lay in another relaxed film, or if its own or a neighbour's undoing showed a gain in r²SCAN, or by that fit one of over half its depth in a hybrid. No value is the fit's. It also picked saddles to converge, where their assumed heights made a hybrid's way across seem too low or too high. A step's free energy is never taken as lower than that of either end. Where unconverged minima more than halved D in that way, the weightiest were converged too. A missed hop would make D too low, and a missed deeper site too high. A real film also has rarer and deeper sites than one cell, and other defects that trap, so fewer defects should move more slowly there. A formation energy has the Fermi level at the same method's conduction edge, with the atoms at rest, counts O from ½O₂ and H from ½H₂, and has Kumagai and Oba's correction for a charge's images, as the mean over the cell's converged structures at that charge. The level is the Fermi level at which the lowest forms that were found at the two charges tie, wherever they lie in the cell. It's counted from that edge, so one in the gap is negative. D is the vacancy's, as the net flow of O that it carries, and not a tracer's. D at the edge is for the Fermi level at the conduction edge, if the ionised vacancy freely becomes the cell's lowest neutral one, which is assumed not to move. That one's hops would raise it, and a lower neutral form would lower it. It leaves out the charge +1, and the change in vibrations between those two. In, Ga and Zn count as bonded to O within 2.65, 2.35 and 2.5 Å, and to H within 2.45, 2.2 and 2.25. A bond to O is broken or made if it passes that by 0.15 Å on both sides.", "film's_making": "The film is modelled by 8 cubic, periodic and stoichiometric cells of 174 atoms, with no surface and no hydrogen of their own. A learned potential cooled each from a melt, at 10 K/ps from 1,900 to 700 K, at no pressure. r²SCAN relaxed the cells to zero pressure, though a cube keeps a shear stress of about 1 GPa, and aged them: it put a vacancy (neutral, and +2) or a proton at each O, or a hydride beside each metal atom, relaxed, undid that and relaxed again, and kept any form that was over 0.04 eV lower with no O–O or metal–metal bond. A wider search can still find lower ones. A sputtered or ALD film isn't made so, and its structure may differ.", "known_errors": "An ionised vacancy's change fills much of so small a cell, so one cell's figures are rough. In six cells of different compositions, r²SCAN's search went on with more starts at every O, about 65% more hops and a longer anneal at 1,000 K. That found a lower way across in three, by 0.10 to 0.32 eV, and moved the barrier by 0.13 eV (root mean square; 9%) and D at 300 °C by 0.9 of a decade. In 12 cells the lowest site and the two weightiest saddles were converged again in a cell eight times as large, in r²SCAN at the lower cutoff and with no new search. The heights of 19 saddles moved by 0.27 eV (root mean square; 19% of the mean barrier), and by up to 0.8, while 5 didn't converge. None of those cells was of lowered density. A minimum that is nearer to several relaxed films than to the first takes the greatest of their gains, which may be too much. At the search's own sites every method takes r²SCAN's gain, which the lowest has in about a third of the cells. Some of a site's depth in a hybrid may be a gain of the film's that r²SCAN lacks. The remaining tests were of single hops in such films. At the full cutoff and with opposite finite differences, 12 hops' r²SCAN prefactors moved by 0.08 of a decade (root mean square; 20%), but the harmonic approximation itself wasn't tested. At the same structures, 31 r²SCAN barriers differed in VASP by 0.05 eV (root mean square; 6%). Against the RPA at the same structures, 36 barriers of defects with H were on average 12% lower in r²SCAN, and 7 to 8% in HSE06 and DD-PBE0, while HISS's scattered by 12%. For 24 of bare vacancies, the root mean square difference was 5% in HSE06 and DD-PBE0, 10% in r²SCAN and 14% in HISS.", "lab_check": "We found no measured barrier or rate that is known to be this defect's, so these values are unchecked. Models of films' anneals and transistors' drift that were built on like calculations have missed their tests against measurements.", "cell": {"name": "cell 4", "atoms": "Ga60 Zn12 O102", "side_Å": 12.78, "film's_density_g/cm³": 5.2, "defects_per_cm³": "5e+20"}, "search": "795 relaxations and 630 tried hops gave 676 minima and 368 saddles that were kept. Of those, 9 sites and 9 tops were converged at 540 eV and kept, which in r²SCAN at 300 °C have 100% of the defect's time and 70% of the resistance. The main ones are given.", "lowest_sites": [{"site": "O 151 (Ga3)", "film's_change": {"furthest_move": "Ga by 1.76 Å", "move_over_0.5_Å": "8 Ga, 12 O and 2 Zn", "bonds_broken": "9 Ga–O and 1 Zn–O", "bonds_made": "11 Ga–O and 4 Zn–O"}, "over_the_lowest_eV": {"r²SCAN": 0.0, "HSE06": 0.06, "DD-PBE0": 0.19, "HISS": 0.42}, "share_of_the_defect's_time_in_r²SCAN": {"100 °C": "100%", "400 °C": "97%"}, "notes": ["The site and the change that are given are counted from the first film, by which this form spans the cell. It lies nearer to a film that has itself relaxed, in which it's the vacancy of an O on Ga3, 0.2 Å from that site, and moves 3 atoms by over 0.5 Å. It was kept after the search had ended, so no hop from it or neutral form about it was tried, and the barrier and D take the search's way across, which wasn't sought in its own film.", "In r²SCAN at the search's settings it lies 0.17 eV (11% of the long-range barrier) under the lowest site that the search kept. Relaxed again in a cell four times as large, where its form may change, it falls by 0.25 eV (16%) against plain vacancies, which isn't included.", "Its own film has gained 0.40 eV in the search's r²SCAN, and at the higher cutoffs 0.41 eV in r²SCAN, 0.38 eV in HSE06, 0.39 eV in DD-PBE0 and 0.32 eV in HISS. Each method had its own gain added back, with HSE06's for relaxed HSE06. A further 0.11 eV was added in every method, for a lower film that its own or another minimum's test found. For D that gain is a free energy, with both films' vibrations, and is never under zero. The search's own sites lack those corrections, so their shares of the time don't quite compare, and for D at the edge the neutral form has the vibrations of the lowest of them."]}, {"site": "O 138 (Ga2Zn)", "film's_change": {"furthest_move": "Zn by 1.86 Å", "move_over_0.5_Å": "3 Zn, 10 Ga and 17 O", "bonds_broken": "10 Ga–O and 5 Zn–O", "bonds_made": "8 Ga–O and 5 Zn–O"}, "over_the_lowest_eV": {"HSE06": 0.0, "DD-PBE0": 0.0, "HISS": 0.0, "HSE06, relaxed": 0.0}, "share_of_the_defect's_time_in_r²SCAN": {"100 °C": "0%", "400 °C": "1%"}, "notes": ["The site and the change that are given are counted from the first film, by which this form spans the cell. It lies nearer to a film that has itself relaxed, in which it's the vacancy of an O on Ga4, 2.9 Å from that site, and moves 2 atoms by over 0.5 Å. It was kept after the search had ended, so no hop from it or neutral form about it was tried, and the barrier and D take the search's way across, which wasn't sought in its own film.", "In r²SCAN at the search's settings it lies 0.09 eV (6% of the long-range barrier) under the lowest site that the search kept. Relaxed again in a cell four times as large, where its form may change, it rises by 0.01 eV (0%) against plain vacancies, which isn't included.", "Its own film has gained 0.26 eV in the search's r²SCAN, and at the higher cutoffs 0.26 eV in r²SCAN, 0.27 eV in HSE06, 0.28 eV in DD-PBE0 and 0.39 eV in HISS. Each method had its own gain added back, with HSE06's for relaxed HSE06. A further 0.23 eV was added in every method, for a lower film that its own or another minimum's test found. For D that gain is a free energy, with both films' vibrations, and is never under zero. The search's own sites lack those corrections, so their shares of the time don't quite compare, and for D at the edge the neutral form has the vibrations of the lowest of them."]}], "lowest_way_across_in_r²SCAN": {"steps": 15, "sites": "O 144 (Ga3), O 108 (Ga3Zn), O 81 (Ga3Zn), O 84 (Ga3), O 95 (Ga3), O 82 (Ga3), O 134 (Ga2), O 83 (Ga2Zn), O 172 (Ga3), O 144 (Ga3)"}, "limiting_steps": [{"step": "O moves into the vacancy", "top": "a saddle", "sites": ["Ga3", "Ga3"], "film's_change": {"furthest_move": "O by 1.95 Å", "move_over_0.5_Å": "9 O, 2 Zn and 3 Ga", "bonds_broken": "8 Ga–O and 2 Zn–O", "bonds_made": "6 Ga–O and 5 Zn–O"}, "moving_O's_metals": "Ga at 1.78 Å (4 O), Ga at 1.79 Å (4 O)", "atoms_within_3.5_Å_of_the_moving_O_xyz": "O 0.00 0.00 0.00; Ga 0.07 -1.49 0.97; Ga 0.38 -0.18 -1.74; O 1.31 -0.96 2.25; O -0.77 2.49 -1.15; O -1.33 -0.57 -2.50; O 1.29 -1.83 -1.84; Ga 2.49 0.35 1.81; O -1.34 -1.91 2.12; Ga -2.77 -0.81 -1.36; O 1.25 1.05 -2.77; O 0.11 -3.23 0.30; O -0.37 2.54 1.99; O -3.39 -0.49 0.36; Ga -0.93 3.34 0.43", "imaginary_wavenumber_cm⁻¹": 76, "over_the_lowest_site_eV": {"DD-PBE0": 1.72, "HISS": 1.86, "HSE06, relaxed": 1.65}, "prefactor_from_r²SCAN's_lowest_site_THz": {"100 °C": 0.3, "200 °C": 0.43, "300 °C": 0.52, "400 °C": 0.58}, "share_of_the_network's_resistance_in_r²SCAN": {"100 °C": "51%", "400 °C": "30%"}}, {"step": "O moves into the vacancy", "top": "a saddle", "sites": ["Ga3", "Ga3"], "O_moves_Å": 1.89, "film's_change": {"furthest_move": "O by 1.89 Å", "move_over_0.5_Å": "4 O and 3 Ga", "bonds_broken": "4 Ga–O and 1 Zn–O", "bonds_made": "5 Ga–O and 1 Zn–O"}, "moving_O's_metals": "Ga at 1.76 Å (4 O), Ga at 1.78 Å (4 O)", "imaginary_wavenumber_cm⁻¹": 120, "over_the_lowest_site_eV": {"DD-PBE0": 1.68, "HISS": 1.83}, "prefactor_from_r²SCAN's_lowest_site_THz": {"100 °C": 0.052, "200 °C": 0.073, "300 °C": 0.089, "400 °C": 0.1}, "share_of_the_network's_resistance_in_r²SCAN": {"100 °C": "19%", "400 °C": "8%"}, "sets_the_barrier_in": ["r²SCAN", "HSE06", "HSE06, relaxed"]}, {"step": "O moves into the vacancy", "top": "a saddle", "sites": ["Ga3Zn", "Ga3"], "O_moves_Å": 1.89, "film's_change": {"furthest_move": "O by 1.89 Å", "move_over_0.5_Å": "3 O and 1 Zn", "bonds_broken": "2 Ga–O and 1 Zn–O", "bonds_made": "2 Ga–O"}, "moving_O's_metals": "Ga at 1.76 Å (4 O), Ga at 1.78 Å (4 O)", "atoms_within_3.5_Å_of_the_moving_O_xyz": "O 0.00 0.00 0.00; Ga 0.92 1.26 0.82; Ga -0.29 -1.04 -1.41; O 0.38 0.62 2.53; O -1.40 -2.38 -0.81; O -0.80 0.08 -2.83; Ga 0.76 -1.33 2.54; O -0.01 2.94 0.72; O 2.65 1.44 0.27; O 1.24 -1.83 -2.12; O -2.82 1.03 -0.79; Ga 0.46 1.47 -2.76; Ga -1.58 0.45 2.76; O -2.68 -0.52 1.70; Zn -1.87 2.64 -0.16; O 2.09 0.63 -2.50; O 0.38 -2.90 1.70", "imaginary_wavenumber_cm⁻¹": 121, "over_the_lowest_site_eV": {"DD-PBE0": 1.86, "HISS": 1.98, "HSE06, relaxed": 1.79}, "prefactor_from_r²SCAN's_lowest_site_THz": {"100 °C": 1.5, "200 °C": 2.1, "300 °C": 2.5, "400 °C": 2.8}, "share_of_the_network's_resistance_in_r²SCAN": {"100 °C": "6%", "400 °C": "13%"}}, {"step": "the film rearranges about the defect", "top": "a saddle", "sites": ["Ga3Zn", "Ga3Zn"], "O_moves_Å": 0.71, "film's_change": {"furthest_move": "Ga by 1.01 Å", "move_over_0.5_Å": "1 Ga and 2 O", "bonds_broken": "3 Ga–O", "bonds_made": "3 Ga–O"}, "imaginary_wavenumber_cm⁻¹": 45, "prefactor_from_r²SCAN's_lowest_site_THz": {"100 °C": 1.1, "200 °C": 1.0, "300 °C": 1.0, "400 °C": 0.99}, "share_of_the_network's_resistance_in_r²SCAN": {"100 °C": "0%", "400 °C": "0%"}, "sets_the_barrier_in": ["DD-PBE0", "HISS"]}], "its_range_across_methods": {"eV": 0.43, "percent_of_their_mean": 25}, "that_barrier_plus_the_lowest_site's_formation_energy_eV": {"r²SCAN": 5.01, "HSE06": 5.31, "DD-PBE0": 6.49, "HISS": 6.56, "HSE06, relaxed": 5.33}, "plainly_relaxed_vacancies_over_the_lowest_site_in_r²SCAN_eV": {"least": 0.17, "median": 1.48}, "level_(+2/0)_between_the_lowest_forms,_from_the_conduction_edge_eV": {"r²SCAN": -0.34, "HSE06": -0.58, "DD-PBE0": -1.07, "HISS": -0.84, "HSE06, relaxed": -0.59}, "diffusivity": {"100 °C": {"log10_of_D_in_cm²/s": {"r²SCAN": -24.1, "HSE06": -23.6, "DD-PBE0": -23.9, "HISS": -27.2, "HSE06, relaxed": -23.6}, "range_in_decades": 3.6, "log10_of_D_at_the_edge": {"r²SCAN": -31.5, "HSE06": -37.6, "DD-PBE0": -52.1, "HISS": -49.2, "HSE06, relaxed": -38.1}}, "200 °C": {"log10_of_D_in_cm²/s": {"r²SCAN": -19.2, "HSE06": -18.9, "DD-PBE0": -19.2, "HISS": -21.6, "HSE06, relaxed": -19.0}, "range_in_decades": 2.7, "log10_of_D_at_the_edge": {"r²SCAN": -24.8, "HSE06": -29.6, "DD-PBE0": -41.0, "HISS": -38.7, "HSE06, relaxed": -30.0}}, "300 °C": {"log10_of_D_in_cm²/s": {"r²SCAN": -16.1, "HSE06": -15.9, "DD-PBE0": -16.1, "HISS": -18.0, "HSE06, relaxed": -16.0}, "range_in_decades": 2.0}, "400 °C": {"log10_of_D_in_cm²/s": {"r²SCAN": -13.9, "HSE06": -13.8, "DD-PBE0": -13.9, "HISS": -15.4, "HSE06, relaxed": -13.9}, "range_in_decades": 1.6, "log10_of_D_at_the_edge": {"r²SCAN": -17.3, "HSE06": -20.7, "DD-PBE0": -28.8, "HISS": -27.1, "HSE06, relaxed": -20.9}}}, "Arrhenius_fit_of_D": {"activation_energy_eV": {"r²SCAN": 1.7}, "log10_of_D0_in_cm²/s": {"r²SCAN": -1.2, "HSE06": -1.7, "DD-PBE0": -1.4, "HISS": -0.8, "HSE06, relaxed": -1.7}}, "notes": ["The defect was undone at 75 minima of charge +2, and gains of up to 0.51 eV were added back at 52 of all 676."], "run_times": ["rough r²SCAN relaxations of a search, in our DFT code, 31 runs (174 atoms): 26 to 963 s each on 8 vCPUs (AMD EPYC, Intel Xeon).", "rough r²SCAN searches for saddles, from guesses or nudged elastic bands, with their descents, in our DFT code, 210 runs (173 atoms): 23 to 124 s each on one H200.", "rough r²SCAN relaxations of a search, in our DFT code, 264 runs (174 atoms): 7 to 42 s each on one H200.", "rough r²SCAN nudged elastic bands with twice the images, and their saddles and descents, in our DFT code, 2 runs (173 atoms): 46 to 59 s each on one H200.", "rough r²SCAN relaxations of a search, in our DFT code, 32 runs (174 atoms): 75 to 2,121 s each on 4 vCPUs (AMD EPYC, Intel Xeon).", "rough r²SCAN relaxations in a cell four times as large, in our DFT code, 8 runs (695 to 696 atoms): 119 to 791 s each on 16 vCPUs (AMD EPYC, Intel Xeon).", "r²SCAN relaxation and single point, in our DFT code, 7 runs (173 atoms): 11 to 12 s each on one H200.", "single points in HSE06, DD-PBE0, HISS, with the search for lower states, in our DFT code, 11 runs (173 atoms): 35 to 40 s each on one H200.", "HSE06 relaxation and single point, in our DFT code, 7 runs (173 atoms): 18 to 22 s each on one H200.", "the whole cell's rough r²SCAN force constants, by finite differences, in our DFT code, 11 runs (173 atoms): 106 to 145 s each on one H200.", "r²SCAN saddle search and single point, in our DFT code, 4 runs (173 atoms): 12 to 16 s each on one H200.", "HSE06 saddle search and single point, in our DFT code, 4 runs (173 atoms): 24 to 26 s each on one H200.", "the molecule O₂ in each method, in our DFT code (2 atoms): 44 s on one H200.", "r²SCAN relaxation and single point, in our DFT code, 4 runs (173 to 174 atoms): 151 to 263 s each on 8 vCPUs (AMD EPYC, Intel Xeon).", "single points in HSE06, DD-PBE0, HISS, with the search for lower states, in our DFT code, 9 runs (173 to 174 atoms): 38 to 49 s each on one H100.", "HSE06 relaxation and single point, in our DFT code, 2 runs (173 atoms): 21 to 25 s each on one H100.", "the whole cell's rough r²SCAN force constants, by finite differences, in our DFT code, 10 runs (173 to 174 atoms): 117 to 145 s each on one H100.", "r²SCAN saddle search and single point, in our DFT code, 5 runs (173 atoms): 206 to 248 s each on 8 vCPUs (AMD EPYC).", "HSE06 saddle search and single point, in our DFT code, 5 runs (173 atoms): 26 to 31 s each on one H100."]}